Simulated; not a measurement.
{"formula": "Hf3Mn3Ge2Si", "space_group": "P-62m", "property": "magnetic ordering temperature, exchange couplings and magnons", "method": {"name": "r²SCAN linear response, with a classical Monte Carlo", "program": "The DFT code and UppASD 6.0.2"}, "notes": ["These values belong to the calculated collinear order, which may well not be the real one, and another order would have others.", "The spins are turned slightly, with all the electrons free to relax, and the energy is mapped on E = −Σ J e·e over pairs of unit vectors, so a positive J favours parallel spins.", "The Curie–Weiss temperature is much rougher than an ordering temperature, and can have the wrong sign where couplings compete.", "A coupling's neighbours are the number of such pairs that an atom of its first site has, on average.", "The values leave out spin–orbit coupling.", "The remaining notes are on the crystal's structure and ground state.", "r²SCAN can give a metal moments that are too large, or that the real one lacks, and can choose the wrong order.", "r²SCAN's large moments on Mn made several metals' volumes over 5% too large in our tests."], "caution": "Some of these results are doubtful; see the notes after them.", "structure": {"cell": {"a": 6.687, "c": 3.762}, "sites": [["Hf", "3f", 0.41, 0, 0], ["Mn", "3g", 0.7613, 0, 0.5], ["Ge", "2d", "1/3", "2/3", 0.5], ["Si", "1a", 0, 0, 0]], "relaxed_in": "r²SCAN", "starting_structure": "a guess, made by putting other elements into another crystal's structure, and relaxing or resizing it with learned potentials"}, "values": {"curie_temperature_K": 623, "mean_field_temperature_K": 854, "curie_weiss_temperature_K": 854, "model_keeps_the_order": true, "magnon_bandwidth_meV": 316, "spin_wave_stiffness_meV_Å2": 662, "exchange_stiffness_pJ_per_m": 15, "mean_spins_with_what_they_induce_μB": {"Mn": 2.71}, "chief_couplings": [{"pair": "Mn–Mn", "distance_Å": 2.76, "neighbours": 2, "J_meV": 20.8}, {"pair": "Mn–Mn", "distance_Å": 3.76, "neighbours": 2, "J_meV": 64.8}, {"pair": "Mn–Mn", "distance_Å": 4.51, "neighbours": 4, "J_meV": 6.4}, {"pair": "Mn–Mn", "distance_Å": 4.67, "neighbours": 4, "J_meV": -12.1}, {"pair": "Mn–Mn", "distance_Å": 5.87, "neighbours": 8, "J_meV": 7.3}, {"pair": "Mn–Mn", "distance_Å": 6.69, "neighbours": 2, "J_meV": -6.9}, {"pair": "Mn–Mn", "distance_Å": 6.69, "neighbours": 4, "J_meV": 1.0}, {"pair": "Mn–Mn", "distance_Å": 7.67, "neighbours": 8, "J_meV": 2.2}, {"pair": "Mn–Mn", "distance_Å": 7.67, "neighbours": 4, "J_meV": -1.7}]}, "ground_state": {"method": "r²SCAN", "program": "dft", "energy_above_hull_meV_per_atom": 0, "magnetic_order": "ferromagnetic"}, "notes_on_the_results": {"notes": ["In this calculation it is a metal. The moment on Hf (0.39 μB) counts as induced, and not as a spin. Induced moments are by Hirshfeld's partitioning.", "All of one atom's couplings add up to: Mn +221 meV. The model fades them out between 12 and 24 Å, and each sum is of the faded ones, though the chief couplings are given whole.", "In the model this order is stable against every small turn, so no spiral, canting or other order lies lower.", "Couplings that oppose this order cancel 34% of those that favour it. The Monte Carlo's figure is sensitive to errors in that share.", "The magnons are from linear spin-wave theory without anisotropy. The higher magnons would be broadened by the electrons' spin flips.", "The response is on a k-mesh of 832 points, with a smearing of 0.1 eV.", "A metal's distant couplings converge slowly. In our test on 142 metals of up to 16 atoms, by the force theorem, a k-mesh 1.5 times as fine, with the couplings faded out by 36 Å, changed the mean-field temperature by a median 1%. It changed those stiffnesses and magnon speeds that we would give as values by a median 3%, and one in ten by over 14%, and it reversed the order's stability against small turns in 9 of the metals."]}, "run_times": {"this_property": ["r²SCAN single point (9 atoms, 112 k-points, spin-polarised, light settings): 11 s on 4 vCPUs (AMD EPYC).", "r²SCAN single point with exchange couplings (9 atoms, 832 k-points, spin-polarised): 11 min on 16 vCPUs (Intel Xeon).", "UppASD, classical Heisenberg Monte Carlo temperature scan with the model's ground state and spin waves (3 spins and 1,773 couplings per cell, supercells of some thousands of spins): 5.4 min on 4 vCPUs (AMD EPYC).", "Together these used 3.4 vCPU-hours."]}}